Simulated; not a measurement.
{"capacitor": "A film of polar (Pca2₁) Hf₀.₅Zr₀.₅O₂ (001), 8 cation planes thick, at the polar bulk's lattice, between IrAl(110) electrodes, polarised upwards, with one O vacancy in the outermost layer at the top face", "model": "It's a periodic stack at 0 K, which starts as one domain with abrupt, coherent interfaces, though the search may move their outermost anions. One slab of the electrode joins the film's top to the next image's bottom, which shorts the capacitor. The cell's area is 79.2 Å², each plane has 6 of the film's cations, and the electrodes are strained onto it. The alloy is one ordered arrangement, with the same composition in every layer, so its gap can differ from a random alloy's. Unless a change is named, the film starts stoichiometric, with each face ending in half of a plane of O, one for each outermost cation. Polarisation is counted from the cubic fluorite's, with every O kept between its two planes of cations.", "method": "Plane-wave PAW DFT in VASP 6.6.1 at 520 eV, with 2 irreducible k-points, Gaussian smearing of 0.15 eV and no spin. For each face the learned potential PET-MAD proposed structures, from a basin-hopping search of the registry and the outermost atoms' places, at one orientation of the electrode. Where it found several low ones, they were ranked by three DFT steps each, in a film of 6 cation planes whose middle was held as in the bulk. The whole stack's atoms and its third cell vector were then relaxed in r²SCAN+rVV10, with PET-MAD proposing the steps. Every other method is a single point on that structure. In that relaxed stack PET-MAD tried 18 anions to take. After three DFT steps its best starts had 0.00 eV, 1.84 eV (from the unrelaxed site), 0.00 eV, 0.28 eV and 0.00 eV (from the unrelaxed site) over the one that was relaxed in r²SCAN+rVV10, as a neutral cell. The defect repeats every 79 Å² (1.3×10¹⁴ cm⁻²), with its nearest image 5.2 Å away. A defect can trade electrons with the electrodes, and a charged one is then a sheet of charge, which can cost more than a dilute one would. The O goes to O₂ at 0 K, with no zero-point energy or correction of the molecule's binding. Where atoms took each other's sites, the defect is given where it ended. The emptied site is carried with the cation planes beside it. The bands' shifts are those of the electrostatic potential at the cations. A barrier is the distance from the Fermi level to the film's band edge, extrapolated to its outermost cations along the straight line of the electrostatic potential at its middle's atoms, whose slope is the field. In a polar (001) fluorite that line is fitted with a tail from each face, which falls to 31% a plane, so its field is the one that the middle would have without the faces' distortions. r²SCAN+rVV10's edges are those of a crystal that repeats the film's middle, on a Γ-centred mesh and without spin–orbit coupling. A layer's offset is null where it lacks a fifth or more of the bulk's anions. The outermost layer has the O on both sides of the outermost cations.", "known_errors": "These energies have no measured values to be checked against. Faces of nearly the same energy can have very different barriers, and the search can miss a lower one. Between HfO₂, Hf₀.₅Zr₀.₅O₂ and ZrO₂ on one electrode, beyond the usual shift between those films, 30% of the barriers differed by over 0.25 eV (14% of their mean), and the worst by 2.5 eV, which can reverse the change on switching. So such a difference may come from the face that was found, and not from the film or electrode.", "numerical_checks": "The relaxation took 5 DFT points, and left a largest force of 0.016 eV/Å. A single point with spin ended with no moment over 0.05 µB.", "the_film's_bulk": {"lattice": "stress-free", "atoms_in_its_cell": 12, "that_cell's_r²SCAN+rVV10_edges_A": [5.245, 5.035, 5.057], "angles_deg": [90.0, 90.0, 90.0], "gaps_eV": {"r²SCAN+rVV10": 4.59, "PBEsol": 4.03, "LDA": 3.97, "RPBE": 4.14, "TASK": 5.33, "HSE06": 5.75}, "the_polar_phase's_r²SCAN+rVV10_polarisation_across_the_film_uC_per_cm2": 54.7, "its_PBEsol_optical_permittivity": 5.22}, "the_electrodes": {"crystal": "CsCl-type IrAl", "face": "IrAl(110)", "r²SCAN+rVV10_bulk_a_b_c_A": [2.99, 2.99, 2.99], "principal_strains_to_fit_the_film_percent": [3.1, 1.3], "atomic_planes": 5, "atoms_in_its_first_plane": {"Al": 6, "Ir": 6}}, "energy_to_make_it_eV": {"r²SCAN+rVV10": 3.92, "PBEsol": 3.65, "LDA": 4.12, "RPBE": 3.15, "the_methods_agree_in_sign": "yes", "PBEsol_on_a_finer_k-mesh": 3.66}, "without_the_defect": {"outcome": "It stays polar, with 104% of the bulk's polarisation across its middle.", "r²SCAN+rVV10_barriers_at_the_bottom_and_top_eV": {"for_electrons": [2.14, 2.4], "for_holes": [2.49, 2.22]}, "r²SCAN+rVV10_upward_field_MV_per_cm": 1.5}, "r²SCAN+rVV10_surroundings": {"the_emptied_site": {"height_above_the_bottom_cation_plane_A": 18.06, "its_nearest_atoms_before_A": "Hf 1.95; Zr 2.00; Ir 2.11; O 2.58; O 2.66; O 2.67; O 2.72; O 2.97", "and_after_A": "Hf 1.87; Zr 1.97; Ir 1.98; O 2.21; O 2.27; O 2.75; Al 2.87; O 2.99"}, "electrons_that_the_electrode's_own_atoms_gain_at_the_bottom_and_top_by_Bader": [0.02, 0.9], "cation_planes_from_the_bottom": {"height_A": [0.0, 2.52, 5.05, 7.58, 10.11, 12.63, 15.13, 17.58], "cations'_offset_above_their_layer's_anions_A": [null, 0.27, 0.29, 0.29, 0.3, 0.3, 0.31, null], "that_offset_in_the_bulk_A": [0.29, 0.29, 0.29, 0.29, 0.29, 0.29, 0.29, 0.29], "states_at_the_Fermi_level_per_eV_and_cation": [0.053, 0.0019, 0.00015, 9.2e-06, 2.2e-05, 0.0003, 0.0043, 0.061], "cations'_mean_Bader_charge_e": [2.54, 2.67, 2.67, 2.67, 2.67, 2.67, 2.67, 2.39], "that_offset_without_the_defect_A": [null, 0.28, 0.3, 0.3, 0.3, 0.31, 0.32, null], "the_defect's_shift_of_the_bands_against_the_Fermi_level_eV": [-0.03, -0.05, -0.07, -0.1, -0.12, -0.16, -0.19, -0.12]}}, "r²SCAN+rVV10_structure": {"formula": "O95Hf24Zr24Al30Ir30", "cell_A": [[5.245, 0.0, 0.0], [0.005, 15.105, 0.0], [-0.132, 7.322, 31.18]], "only_these_atoms_are_printed": "those within 4.5 Å of the defect", "the_emptied_site_x_y_z_A": [1.46, 1.19, 18.06], "atoms_x_y_z_A": "Hf 5.05 14.96 15.01; Zr 2.47 2.60 15.12; O 3.30 0.81 15.62; O 0.77 1.48 15.98; O 1.22 14.15 16.37; O 3.96 13.65 16.38; O 4.02 3.52 16.46; O 1.34 3.90 16.55; O 2.11 12.11 17.36; Hf 0.14 12.68 17.46; Zr 2.75 14.92 17.50; Hf 0.16 2.46 17.59; Zr 2.86 4.89 17.66; O 3.72 1.43 18.06; Ir 4.42 13.65 19.92; Al 3.63 1.27 19.93; Ir 1.02 1.17 19.99; Ir 2.67 3.78 20.12; Al 1.81 13.71 20.13; Al 0.06 3.72 20.21; Al 0.05 14.99 22.04; Al 1.80 2.37 22.11; Ir 2.70 15.00 22.17"}, "run_times": ["r²SCAN+rVV10 relaxation of the film's bulk crystal in VASP (12 atoms): 974 s on 32 vCPUs (AMD EPYC).", "r²SCAN+rVV10, PBEsol, LDA, RPBE, TASK band edges of the film's bulk crystal in VASP (12 atoms): 110 s on 32 vCPUs (AMD EPYC).", "HSE06 band edges of the film's bulk crystal in VASP (12 atoms): 2,856 s on 32 vCPUs (AMD EPYC).", "r²SCAN+rVV10 Berry phases and PBEsol optical permittivity of the film's bulk crystal in VASP (12 atoms): 1,084 s on 32 vCPUs (AMD EPYC).", "r²SCAN+rVV10 relaxation of an electrode's bulk crystal in VASP (2 atoms): 121 s on 16 vCPUs (AMD EPYC).", "r²SCAN+rVV10 relaxation and single points of a molecule in VASP (2 atoms): 313 s on 16 vCPUs (AMD EPYC).", "search for an interface's structure with the learned potential PET-MAD, 2 runs (132 atoms): 449 to 918 s each on 32 vCPUs (AMD EPYC, Intel Xeon).", "first relaxation of a capacitor with the learned potential PET-MAD, 8 runs (168 to 204 atoms): 16 to 25 s each on 8 vCPUs (AMD EPYC, Intel Xeon).", "r²SCAN+rVV10 relaxation of a capacitor in VASP, with steps from PET-MAD, 15 runs (168 to 204 atoms): 1,767 to 6,249 s each on 32 vCPUs (AMD EPYC, Intel Xeon).", "search for a defect's site with the learned potential PET-MAD, 3 runs (204 atoms): 170 to 181 s each on 32 vCPUs (AMD EPYC).", "r²SCAN+rVV10 single point of a capacitor in VASP, with Bader charges by critic2, 2 runs (203 to 204 atoms): 1,199 to 1,375 s each on 32 vCPUs (AMD EPYC, Intel Xeon).", "PBEsol, LDA, RPBE single points of a capacitor in VASP, 2 runs (203 to 204 atoms): 1,622 to 1,955 s each on 32 vCPUs (AMD EPYC).", "PBEsol single point of a capacitor in VASP, 2 runs (203 to 204 atoms): 1,572 to 2,366 s each on 32 vCPUs (AMD EPYC, Intel Xeon).", "r²SCAN+rVV10 single point of a capacitor with spin in VASP, 2 runs (203 to 204 atoms): 2,121 to 2,742 s each on 32 vCPUs (AMD EPYC).", "TASK single point of a capacitor in VASP (204 atoms): 1,522 s on 32 vCPUs (AMD EPYC).", "r²SCAN+rVV10 band edges and Berry phase of a crystal that repeats the film's middle in VASP (12 atoms): 137 s on 32 vCPUs (AMD EPYC)."]}